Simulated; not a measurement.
{"series": "Reactions of Rh(hfac)(CO)2 in the gas: oxidative addition", "what_changes": "the other molecule", "about": "These values are gathered from the members' own records, and the series may have further members that aren't given here. A pair of members is compared in the methods that have both. The methods disagree on it if two put it in opposite orders, each by more than any stated margin, and it's otherwise too close to tell if one is within that margin. Signs are counted likewise. A percentage is null where the mean size is within the margin. Agreement between methods doesn't show that they're right.", "quantities": [{"quantity": "the reaction's enthalpy at 298 K, in kJ/mol", "methods_and_checks": ["Single points in def2-TZVPD in PySCF, on ωB97X-D3(BJ) structures (or in a few cases ωB97X-V's) that the learned potential OrbMol-v2 proposed, with harmonic thermal terms. Each is one reaction of free molecules in the gas, which was listed by rule, and the pair may react faster in another way. Against measurements on small molecules, ωB97M-V missed three of our five marks. Its reaction enthalpies are off by 7 kJ/mol on average (8%) in 27 cases with no transition metal, which passed, and by 20 (24%) in 14 with one, which missed. Its 16 rates of abstraction are off threefold on average, which passed. Its 12 other rates are off twentyfold, and their changes between like cases by 106%, which missed. The worst are its only two of transition metals: Ti(NMe2)4 with NH3 is ten million times too slow, for no known reason, and Fe(CO)4 with H2, which changes spin, 20,000 times too fast. Its 20 activation energies are off by 7 kJ/mol (42%), which missed. In that order CCSD(T), which lacks that Ti case, is off by 6%, 16%, elevenfold, eightfold and 21%. Four more cases have no calculated rate. Nearly all the rates are of silanes and germanes, and none is of Mo, W, Ru, Rh or Ir, nor of an exchange between centres, a silylation, an addition to an oxo or a transfer of O."], "members": [{"member": "Rh(hfac)(CO)2 + CH3CH2I → Rh(C2H5)(hfac)I(CO)2 (hfac is hexafluoroacetylacetonate, C5HO2F6)", "note": "Its own record has doubts.", "ωB97M-V": -9.1, "PW6B95-D3(BJ)": -4.0, "PBE0-D3(BJ)": -7.1, "r²SCAN-D4": -27.4}, {"member": "Rh(hfac)(CO)2 + CH3OH → RhH(CH3O)(hfac)(CO)2 (hfac is hexafluoroacetylacetonate, C5HO2F6)", "note": "Its own record has doubts.", "ωB97M-V": 99.3, "PW6B95-D3(BJ)": 111.1, "PBE0-D3(BJ)": 106.5, "r²SCAN-D4": 71.0}, {"member": "Rh(hfac)(CO)2 + CH4 → RhH(hfac)(CH3)(CO)2 (hfac is hexafluoroacetylacetonate, C5HO2F6)", "note": "Its own record has doubts.", "ωB97M-V": 97.1, "PW6B95-D3(BJ)": 114.4, "PBE0-D3(BJ)": 105.0, "r²SCAN-D4": 89.4}, {"member": "Rh(hfac)(CO)2 + H2 → RhH2(hfac)(CO)2 (hfac is hexafluoroacetylacetonate, C5HO2F6)", "note": "Its own record has doubts.", "ωB97M-V": 24.7, "PW6B95-D3(BJ)": 44.5, "PBE0-D3(BJ)": 34.8, "r²SCAN-D4": 29.9}, {"member": "Rh(hfac)(CO)2 + H2O → RhH(hfac)(OH)(CO)2 (hfac is hexafluoroacetylacetonate, C5HO2F6)", "note": "Its own record has doubts.", "ωB97M-V": 108.1, "PW6B95-D3(BJ)": 120.3, "PBE0-D3(BJ)": 115.9, "r²SCAN-D4": 83.1}, {"member": "Rh(hfac)(CO)2 + HCl → RhH(hfac)Cl(CO)2 (hfac is hexafluoroacetylacetonate, C5HO2F6)", "note": "Its own record has doubts.", "ωB97M-V": 20.5, "PW6B95-D3(BJ)": 31.3, "PBE0-D3(BJ)": 25.0, "r²SCAN-D4": 3.4}, {"member": "Rh(hfac)(CO)2 + HI → RhH(hfac)I(CO)2 (hfac is hexafluoroacetylacetonate, C5HO2F6)", "note": "Its own record has doubts.", "ωB97M-V": -16.7, "PW6B95-D3(BJ)": -9.5, "PBE0-D3(BJ)": -16.4, "r²SCAN-D4": -30.9}, {"member": "Rh(hfac)(CO)2 + N2H4 → Rh(hfac)(NH2)2(CO)2 (hfac is hexafluoroacetylacetonate, C5HO2F6)", "note": "Its own record has doubts.", "ωB97M-V": 23.8, "PW6B95-D3(BJ)": 34.7, "PBE0-D3(BJ)": 34.5, "r²SCAN-D4": -6.0}, {"member": "Rh(hfac)(CO)2 + NH3 → RhH(hfac)(NH2)(CO)2 (hfac is hexafluoroacetylacetonate, C5HO2F6)", "note": "Its own record has doubts.", "ωB97M-V": 113.6, "PW6B95-D3(BJ)": 125.8, "PBE0-D3(BJ)": 118.0, "r²SCAN-D4": 90.5}, {"member": "Rh(hfac)(CO)2 + Si2H6 → Rh(SiH3)2(hfac)(CO)2 (hfac is hexafluoroacetylacetonate, C5HO2F6)", "note": "Its own record has doubts.", "ωB97M-V": -52.9, "PW6B95-D3(BJ)": -36.3, "PBE0-D3(BJ)": -40.8, "r²SCAN-D4": -49.4}, {"member": "Rh(hfac)(CO)2 + SiH2Cl2 → Rh(SiH2Cl)(hfac)Cl(CO)2 (hfac is hexafluoroacetylacetonate, C5HO2F6)", "note": "Its own record has doubts.", "ωB97M-V": 45.6, "PW6B95-D3(BJ)": 53.1, "PBE0-D3(BJ)": 46.5, "r²SCAN-D4": 33.6}, {"member": "Rh(hfac)(CO)2 + SiH2Cl2 → RhH(SiHCl2)(hfac)(CO)2 (hfac is hexafluoroacetylacetonate, C5HO2F6)", "note": "Its own record has doubts.", "ωB97M-V": -16.1, "PW6B95-D3(BJ)": 0.5, "PBE0-D3(BJ)": -9.2, "r²SCAN-D4": -16.0}, {"member": "Rh(hfac)(CO)2 + SiH4 → RhH(SiH3)(hfac)(CO)2 (hfac is hexafluoroacetylacetonate, C5HO2F6)", "note": "Its own record has doubts.", "ωB97M-V": -4.6, "PW6B95-D3(BJ)": 10.5, "PBE0-D3(BJ)": -0.1, "r²SCAN-D4": -6.7}], "agreement": {"margin": 4.0, "all methods": {"on_each_member's_sign": {"agree": 8, "disagree": 2, "too_close_to_tell": 3}, "on_each_pair's_order": {"agree": 67, "disagree": 3, "too_close_to_tell": 8}}, "PW6B95-D3(BJ) against ωB97M-V": {"on_each_member's_sign": {"agree": 10, "disagree": 1, "too_close_to_tell": 2}, "on_each_pair's_order": {"agree": 73, "disagree": 1, "too_close_to_tell": 4}, "mean_difference": 12.5, "mean_absolute_difference_as_percent_of_the_mean_size": 25.8, "mean_absolute_difference_in_changes_between_members_as_percent_of_their_mean_size": 8.0}, "PBE0-D3(BJ) against ωB97M-V": {"on_each_member's_sign": {"agree": 12, "disagree": 0, "too_close_to_tell": 1}, "on_each_pair's_order": {"agree": 72, "disagree": 0, "too_close_to_tell": 6}, "mean_difference": 6.1, "mean_absolute_difference_as_percent_of_the_mean_size": 12.5, "mean_absolute_difference_in_changes_between_members_as_percent_of_their_mean_size": 6.9}, "r²SCAN-D4 against ωB97M-V": {"on_each_member's_sign": {"agree": 11, "disagree": 1, "too_close_to_tell": 1}, "on_each_pair's_order": {"agree": 68, "disagree": 2, "too_close_to_tell": 8}, "mean_difference": -13.0, "mean_absolute_difference_as_percent_of_the_mean_size": 29.5, "mean_absolute_difference_in_changes_between_members_as_percent_of_their_mean_size": 22.3}}}, {"quantity": "the enthalpy of the fastest path's highest saddle over the free reactants at 298 K, in kJ/mol", "methods_and_checks": ["Single points in def2-TZVPD in PySCF, on ωB97X-D3(BJ) structures (or in a few cases ωB97X-V's) that the learned potential OrbMol-v2 proposed, with harmonic thermal terms. Each is one reaction of free molecules in the gas, which was listed by rule, and the pair may react faster in another way. Against measurements on small molecules, ωB97M-V missed three of our five marks. Its reaction enthalpies are off by 7 kJ/mol on average (8%) in 27 cases with no transition metal, which passed, and by 20 (24%) in 14 with one, which missed. Its 16 rates of abstraction are off threefold on average, which passed. Its 12 other rates are off twentyfold, and their changes between like cases by 106%, which missed. The worst are its only two of transition metals: Ti(NMe2)4 with NH3 is ten million times too slow, for no known reason, and Fe(CO)4 with H2, which changes spin, 20,000 times too fast. Its 20 activation energies are off by 7 kJ/mol (42%), which missed. In that order CCSD(T), which lacks that Ti case, is off by 6%, 16%, elevenfold, eightfold and 21%. Four more cases have no calculated rate. Nearly all the rates are of silanes and germanes, and none is of Mo, W, Ru, Rh or Ir, nor of an exchange between centres, a silylation, an addition to an oxo or a transfer of O."], "members": [{"member": "Rh(hfac)(CO)2 + CH3CH2I → Rh(C2H5)(hfac)I(CO)2 (hfac is hexafluoroacetylacetonate, C5HO2F6)", "note": "Its own record has doubts.", "ωB97M-V": 136.8, "PW6B95-D3(BJ)": 126.7, "PBE0-D3(BJ)": 127.7, "r²SCAN-D4": 110.3}, {"member": "Rh(hfac)(CO)2 + CH3OH → RhH(CH3O)(hfac)(CO)2 (hfac is hexafluoroacetylacetonate, C5HO2F6)", "note": "Its own record has doubts.", "ωB97M-V": 173.4, "PW6B95-D3(BJ)": 179.7, "PBE0-D3(BJ)": 173.6, "r²SCAN-D4": 141.4}, {"member": "Rh(hfac)(CO)2 + CH4 → RhH(hfac)(CH3)(CO)2 (hfac is hexafluoroacetylacetonate, C5HO2F6)", "note": "Its own record has doubts.", "ωB97M-V": 154.6, "PW6B95-D3(BJ)": 167.3, "PBE0-D3(BJ)": 155.9, "r²SCAN-D4": 145.8}, {"member": "Rh(hfac)(CO)2 + H2 → RhH2(hfac)(CO)2 (hfac is hexafluoroacetylacetonate, C5HO2F6)", "note": "Its own record has doubts.", "ωB97M-V": 81.7, "PW6B95-D3(BJ)": 96.3, "PBE0-D3(BJ)": 86.6, "r²SCAN-D4": 84.1}, {"member": "Rh(hfac)(CO)2 + H2O → RhH(hfac)(OH)(CO)2 (hfac is hexafluoroacetylacetonate, C5HO2F6)", "note": "Its own record has doubts.", "ωB97M-V": 179.3, "PW6B95-D3(BJ)": 185.8, "PBE0-D3(BJ)": 178.9, "r²SCAN-D4": 149.8}, {"member": "Rh(hfac)(CO)2 + HCl → RhH(hfac)Cl(CO)2 (hfac is hexafluoroacetylacetonate, C5HO2F6)", "note": "Its own record has doubts.", "ωB97M-V": 92.4, "PW6B95-D3(BJ)": 95.7, "PBE0-D3(BJ)": 85.7, "r²SCAN-D4": 65.6}, {"member": "Rh(hfac)(CO)2 + HI → RhH(hfac)I(CO)2 (hfac is hexafluoroacetylacetonate, C5HO2F6)", "note": "Its own record has doubts.", "ωB97M-V": 41.7, "PW6B95-D3(BJ)": 39.7, "PBE0-D3(BJ)": 30.6, "r²SCAN-D4": 16.7}, {"member": "Rh(hfac)(CO)2 + N2H4 → Rh(hfac)(NH2)2(CO)2 (hfac is hexafluoroacetylacetonate, C5HO2F6)", "note": "Its own record has doubts.", "ωB97M-V": 197.4, "PW6B95-D3(BJ)": 186.2, "PBE0-D3(BJ)": 188.9, "r²SCAN-D4": 144.4}, {"member": "Rh(hfac)(CO)2 + NH3 → RhH(hfac)(NH2)(CO)2 (hfac is hexafluoroacetylacetonate, C5HO2F6)", "note": "Its own record has doubts.", "ωB97M-V": 164.6, "PW6B95-D3(BJ)": 172.3, "PBE0-D3(BJ)": 162.6, "r²SCAN-D4": 139.6}, {"member": "Rh(hfac)(CO)2 + Si2H6 → Rh(SiH3)2(hfac)(CO)2 (hfac is hexafluoroacetylacetonate, C5HO2F6)", "note": "Its own record has doubts.", "ωB97M-V": 65.9, "PW6B95-D3(BJ)": 66.7, "PBE0-D3(BJ)": 65.2, "r²SCAN-D4": 61.5}, {"member": "Rh(hfac)(CO)2 + SiH2Cl2 → Rh(SiH2Cl)(hfac)Cl(CO)2 (hfac is hexafluoroacetylacetonate, C5HO2F6)", "note": "Its own record has doubts.", "ωB97M-V": 89.7, "PW6B95-D3(BJ)": 89.9, "PBE0-D3(BJ)": 87.0, "r²SCAN-D4": 77.6}, {"member": "Rh(hfac)(CO)2 + SiH2Cl2 → RhH(SiHCl2)(hfac)(CO)2 (hfac is hexafluoroacetylacetonate, C5HO2F6)", "note": "Its own record has doubts.", "ωB97M-V": 46.8, "PW6B95-D3(BJ)": 51.2, "PBE0-D3(BJ)": 42.9, "r²SCAN-D4": 38.3}, {"member": "Rh(hfac)(CO)2 + SiH4 → RhH(SiH3)(hfac)(CO)2 (hfac is hexafluoroacetylacetonate, C5HO2F6)", "note": "Its own record has doubts.", "ωB97M-V": 48.4, "PW6B95-D3(BJ)": 52.4, "PBE0-D3(BJ)": 44.5, "r²SCAN-D4": 40.0}], "agreement": {"margin": 4.0, "all methods": {"on_each_member's_sign": {"agree": 13, "disagree": 0}, "on_each_pair's_order": {"agree": 67, "disagree": 6, "too_close_to_tell": 5}}, "PW6B95-D3(BJ) against ωB97M-V": {"on_each_member's_sign": {"agree": 13, "disagree": 0}, "on_each_pair's_order": {"agree": 73, "disagree": 1, "too_close_to_tell": 4}, "mean_difference": 2.86, "mean_absolute_difference_as_percent_of_the_mean_size": 5.7, "mean_absolute_difference_in_changes_between_members_as_percent_of_their_mean_size": 13.1}, "PBE0-D3(BJ) against ωB97M-V": {"on_each_member's_sign": {"agree": 13, "disagree": 0}, "on_each_pair's_order": {"agree": 74, "disagree": 0, "too_close_to_tell": 4}, "mean_difference": -3.28, "mean_absolute_difference_as_percent_of_the_mean_size": 3.8, "mean_absolute_difference_in_changes_between_members_as_percent_of_their_mean_size": 8.1}, "r²SCAN-D4 against ωB97M-V": {"on_each_member's_sign": {"agree": 13, "disagree": 0}, "on_each_pair's_order": {"agree": 67, "disagree": 5, "too_close_to_tell": 6}, "mean_difference": -19.8, "mean_absolute_difference_as_percent_of_the_mean_size": 17.8, "mean_absolute_difference_in_changes_between_members_as_percent_of_their_mean_size": 25.4}}}]}